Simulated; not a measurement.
{"formula": "V14MoRh", "space_group": "P4/mmm", "property": "orbital make-up of the electronic states", "method": {"name": "r²SCAN, with Löwdin's projections of the states", "program": "our DFT code", "known_error": "In our tests on 61 crystals, our DFT code and VASP agreed within 0.05 eV on a centre and 1 point on a share nine times in ten, but another choice of orbitals often changes a share by 10 to 60% of itself, and typically moves a centre by 0.1 eV, or by 0.3 for an early metal's d and 0.7 for a metal's p."}, "notes": ["Our DFT code projects the states on free atoms' orbitals, made orthogonal by Löwdin's method, and our own script averages over energy, so counts and shares are approximate.", "A shell's centre is the mean energy of the middle 80% of its filled states, over all its element's atoms, and its marks are the means around their 10% and 90% points. Its count includes its share of the bonds, so a formally empty shell has one too.", "Energies are from the Fermi level, and states are counted down to −12 eV, or −17 for V 3d and Mo 4d. A shell may have gaps between its marks, so its centre is a mean and needn't be a level. Weight in a distant band can pull a mark far out, and the centre too.", "Densities of states are of both spins, and are converged to about 5%, except beside narrow peaks and in dips. Those at the Fermi level are averaged over about 0.1 eV, so beside a steep edge they take in its tail.", "The rest of the states lies in shells that aren't named, such as most elements' outer s, or in no orbital, as between the atoms. Most metals' empty p shells aren't projected on, so their neighbours' counts and shares take in part of that weight.", "The remaining notes are on the crystal's structure and ground state.", "r²SCAN can give a metal moments that are too large, or that the real one lacks, and can choose the wrong order."], "caution": "The crystal's structure or ground state is in some doubt; see the notes after the results.", "structure": {"cell": {"a": 5.974, "c": 5.992}, "sites": [["V", "1a", 0, 0, 0], ["V", "1c", 0.5, 0.5, 0], ["V", "2e", 0, 0.5, 0.5], ["V", "2f", 0, 0.5, 0], ["V", "8r", 0.2495, 0.2495, 0.2471], ["Mo", "1b", 0, 0, 0.5], ["Rh", "1d", 0.5, 0.5, 0.5]], "relaxed_in": "r²SCAN", "starting_structure": "a guess, made by putting other elements into another crystal's structure, and relaxing or resizing it with learned potentials"}, "values": {"filled_shells": {"V 3d": {"electrons_per_atom": 4.0, "centre_eV": -1.39, "lower_mark_eV": -3.2, "upper_mark_eV": -0.3}, "Mo 4d": {"electrons_per_atom": 5.5, "centre_eV": -2.29, "lower_mark_eV": -3.6, "upper_mark_eV": -0.7}, "Rh 4d": {"electrons_per_atom": 8.2, "centre_eV": -3.63, "lower_mark_eV": -4.3, "upper_mark_eV": -1.8}}, "states_at_the_fermi_level_per_eV_per_atom": 1.29, "mean_states_per_eV_per_atom_in_ranges_from_the_fermi_level": {"−1.5 to 0 eV": 1.63, "−0.3 to 0 eV": 1.58, "0 to 0.3 eV": 1.01, "0 to 1.5 eV": 0.79}, "shares_at_the_fermi_level_percent": {"V 3d": 83, "Mo 4d": 2, "Rh 4d": 2, "the rest": 13}, "states_at_the_fermi_level_per_eV_per_atom_of_its_element": {"V 3d": 1.22, "Mo 4d": 0.48, "Rh 4d": 0.31}}, "ground_state": {"method": "r²SCAN", "program": "our DFT code", "energy_above_hull_meV_per_atom": 10, "magnetic_order": "ferromagnetic", "kind_of_order_is_decided_in_this_method": false}, "notes_on_the_results": {"notes": ["Within 1.5 eV of the Fermi level the density of states, per eV and atom and averaged over about 0.1 eV, is highest (1.81) at −0.40 eV. It stays above half of that from −1.78 to +0.18 eV, which reaches beyond those 1.5 eV. Within 1.5 eV of the Fermi level it is lowest (0.50) at +0.55 eV.", "The remaining notes are on the crystal's structure and ground state.", "The magnetic order is undecided, since the lowest states are too close to rank with confidence."]}, "run_times": {"this_property": ["Our DFT code, r²SCAN single point with density of states, 2 runs (16 atoms, 11×11×11 k-mesh for the density of states, spin-polarised): 1.8 min (6×6×6 k-mesh) and 2.2 min (9×9×9 k-mesh) on 16 vCPUs (AMD EPYC)."]}}